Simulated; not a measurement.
{"series": "Adsorption of compounds of Hf on bare monoclinic HfO₂(001), beyond DFT", "what_changes": "the ligands", "about": "These values are gathered from the members' own records, and the series may have further members that aren't given here. A pair of members is compared in the methods that have both. The methods disagree on it if two put it in opposite orders, each by more than any stated margin, and it's otherwise too close to tell if one is within that margin. Signs are counted likewise. A percentage is null where the mean size is within the margin. Agreement between methods doesn't show that they're right.", "quantities": [{"quantity": "adsorption energy, in eV", "methods_and_checks": ["Plane-wave PAW DFT, with one adsorbate in a periodic slab's cell. A learned potential proposed the poses, r²SCAN+rVV10 relaxed the best, and the other functionals took its lowest structure, which they relaxed again on metals and left as it was elsewhere, so another form may be lower in them. Each value is for the lowest structure found in which the adsorbate stays whole, counted from the clean slab and the free adsorbate, and is negative for binding. A member that reacted in every start, or in effect in its lowest structure, is missing. Reactions weren't searched for and no barrier was calculated, so a member with no remark on a lower product may be only metastable too. Members can also differ in their cell, as each one's coverage shows, and unlike surfaces in their slab's thickness and in how fully they're ended. The methods beyond DFT are single points on r²SCAN+rVV10's structures. The RPA takes the whole slab and PBEsol's orbitals, and rSE adds renormalised single excitations. A CCSD(T)-corrected value is RPA+rSE's on the slab, or failing that r²SCAN+rVV10's, plus CCSD(T)'s difference from it on a capped cluster."], "members": [{"member": "HfCl4", "note": "0.9 per nm²; Hf bonded to the surface's O at 1.98 Å, with 1 Hf–Cl bond much stretched, with 2 Hf–O bonds of the slab opened; counted from a metastable form of the clean slab; in r²SCAN+rVV10 its class is unchecked against measurements; its own record has a doubt; in RPA+rSE its class is unchecked against measurements", "RPA+rSE": -4.39, "RPA": -4.22, "r²SCAN+rVV10": -4.39, "rev-vdW-DF2": -3.63, "RPBE-D3": -3.02, "HSE06-D3": -4.66, "ωB97M-V": -4.61}, {"member": "Hf(NMe2)4", "note": "0.9 per nm²; N bonded to the surface's Hf at 2.15 Å, with 1 Hf–N bond much stretched; counted from another form of the clean slab, 0.36 eV below its first in r²SCAN+rVV10; in r²SCAN+rVV10 its class is unchecked against measurements; its own record has a doubt; in RPA+rSE its class is unchecked against measurements", "RPA+rSE": -5.36, "RPA": -4.91, "r²SCAN+rVV10": -5.08, "rev-vdW-DF2": -4.35, "RPBE-D3": -4.27, "HSE06-D3": -5.2, "ωB97M-V": -5.52}], "agreement": {"margin": 0.05, "all methods": {"on_each_member's_sign": {"agree": 2, "disagree": 0}, "on_each_pair's_order": {"agree": 1, "disagree": 0}}, "RPA against RPA+rSE": {"on_each_member's_sign": {"agree": 2, "disagree": 0}, "on_each_pair's_order": {"agree": 1, "disagree": 0}, "mean_difference": 0.31, "mean_absolute_difference_as_percent_of_the_mean_size": 6.4, "mean_absolute_difference_in_changes_between_members_as_percent_of_their_mean_size": 28.9}, "r²SCAN+rVV10 against RPA+rSE": {"on_each_member's_sign": {"agree": 2, "disagree": 0}, "on_each_pair's_order": {"agree": 1, "disagree": 0}, "mean_difference": 0.14, "mean_absolute_difference_as_percent_of_the_mean_size": 2.9, "mean_absolute_difference_in_changes_between_members_as_percent_of_their_mean_size": 28.9}, "rev-vdW-DF2 against RPA+rSE": {"on_each_member's_sign": {"agree": 2, "disagree": 0}, "on_each_pair's_order": {"agree": 1, "disagree": 0}, "mean_difference": 0.885, "mean_absolute_difference_as_percent_of_the_mean_size": 18.2, "mean_absolute_difference_in_changes_between_members_as_percent_of_their_mean_size": 25.8}, "RPBE-D3 against RPA+rSE": {"on_each_member's_sign": {"agree": 2, "disagree": 0}, "on_each_pair's_order": {"agree": 1, "disagree": 0}, "mean_difference": 1.23, "mean_absolute_difference_as_percent_of_the_mean_size": 25.2, "mean_absolute_difference_in_changes_between_members_as_percent_of_their_mean_size": 28.9}, "HSE06-D3 against RPA+rSE": {"on_each_member's_sign": {"agree": 2, "disagree": 0}, "on_each_pair's_order": {"agree": 1, "disagree": 0}, "mean_difference": -0.055, "mean_absolute_difference_as_percent_of_the_mean_size": 4.4, "mean_absolute_difference_in_changes_between_members_as_percent_of_their_mean_size": 44.3}, "ωB97M-V against RPA+rSE": {"on_each_member's_sign": {"agree": 2, "disagree": 0}, "on_each_pair's_order": {"agree": 1, "disagree": 0}, "mean_difference": -0.19, "mean_absolute_difference_as_percent_of_the_mean_size": 3.9, "mean_absolute_difference_in_changes_between_members_as_percent_of_their_mean_size": 6.2}}}]}